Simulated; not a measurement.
{"material": "P3₁21 B₂O₃(01-11) on F-43m ZrCoBi(110)", "family": "junctions of semiconductors and insulators", "design": {"substrate": "ZrCoBi", "film": "B2O3", "fit": 1}, "method": "One abrupt interface between two stoichiometric slabs in vacuum, at 0 K, with the film strained to the substrate. Indices are on the axes of each space group's standard setting. Each crystal was relaxed beforehand in r²SCAN+rVV10 in VASP. The learned potential PET-MAD ranked its faces and endings, and with D3 chose the arrangement, and but for magnetic metals and some other magnets set the film's thinning and inner displacements and each slab's far face, which DFT holds as they are. r²SCAN+rVV10 in our DFT code (PAW, 480 eV, dipole correction) relaxed up to 6 Å on each side of the interface, and the same atoms of each slab alone, for up to three pairs of endings. The values are those of the pair with the highest work of separation less the cost of its two cuts, which is the potential's less what the bare slabs gain in DFT. Band edges are those of the unstrained bulk crystals in HSE06, plus any spin–orbit shift from r²SCAN in VASP, lined up by the atoms' potentials in each slab's middle, and followed to the interface along any field there.", "check_against_measurements": {"summary": "The valence offsets were compared with published measurements on 103 pairs, whatever face was measured, and the conduction offsets on 40, many of them derived from measured gaps. They were 0.91 and 0.93 eV off (root mean square). Half of the valence offsets were within 0.38 eV, but 19 missed by over 1 eV, and the worst by 3.9 eV. Sorted afterwards, those with a face that is said to be made neutral by a partly filled plane, or with a warning of a field, did no better than predicting no change, and those with a gap of over 6 eV were about 1.2 eV off. The work and the dipole are unchecked. About a fifth of the library was added after this comparison: most of its magnets, ordered alloys and semimetals, every crystal of over 24 atoms, and those with Pr, Nd or a noble gas.", "properties": {"valence offset": {"bar": "missed, with a mean error in a change of 0.92 eV, against a bar of 0.35 and 1.76 for predicting no change", "least_change_taken_as_resolved": "0.95 eV"}, "conduction offset": {"bar": "missed, with a mean error in a change of 0.70 eV, against a bar of 0.35 and 1.42 for predicting no change", "least_change_taken_as_resolved": "0.95 eV"}}}, "known_limit": "Our DFT code often warns that a k-mesh, which is shifted off Γ, lacks the crystal's symmetry. For 107 bulk crystals with that warning, the HSE06 gaps were within 0.1 eV of VASP's. Its effect on the slabs is untested.", "warnings": ["Nothing tests how far the two crystals would react in time, or whether this interface could be grown. Other faces, endings or oxygen contents can give very different values."], "caution": "Some of these results are doubtful; see the notes after them.", "substrate": {"formula": "ZrCoBi", "space_group": "F-43m", "lattice_lengths_A": [6.167, 6.167, 6.167], "face": "(110)", "cells_in_the_ending": 1, "outer_planes_before_relaxing": "ZrCoBi, ZrCoBi at 2.2 Å", "on_the_relaxed_bare_face": "each element's outermost atom lies at a depth of 0.0 Å for Bi, 0.4 Å for Zr and 0.5 Å for Co", "hse06_gap_eV": 1.3, "r2scan_rvv10_gap_without_spin_orbit_coupling_eV": 1.14, "spin_orbit_coupling_included": true, "bare_ionisation_energy_eV": 4.5, "bare_electron_affinity_eV": 3.2}, "film": {"formula": "B2O3", "space_group": "P3_121", "lattice_lengths_A": [4.324, 4.324, 8.191], "face": "(01-11)", "cells_in_the_ending": 1, "outer_planes_before_relaxing": "BO₂, O at 0.6 Å, B₂O₂ at 1.1 Å, B₂O at 1.4 Å", "on_the_relaxed_bare_face": "each element's outermost atom lies at a depth of 0.0 Å for O and 0.5 Å for B", "note": "The lattice lengths are the unstrained crystal's, and the bare levels the strained film's.", "hse06_gap_eV": 8.51, "r2scan_rvv10_gap_without_spin_orbit_coupling_eV": 7.38, "spin_orbit_coupling_included": false, "bare_ionisation_energy_eV": 9.69, "bare_electron_affinity_eV": 1.17}, "fit": "2 cells of B₂O₃(01-11) on 3 of ZrCoBi(110), with [2-1-10] along [1-10], in 80.7 Å² and 249 atoms; the film is strained by +2.7% and +0.9% in the plane and −0.2% along its normal", "values": {"valence_offset_eV": -4.74, "conduction_offset_eV": 2.47, "work_of_separation_J_per_m2": 0.47, "shortest_distance_across_A": 2.0, "interface_dipole_eV": 0.44, "alignment": "straddling (type I), with the lower conduction edge in ZrCoBi and the higher valence edge in ZrCoBi"}, "standard_errors": {}, "definitions": {"valence_offset_eV": "The film's valence edge less the substrate's.", "conduction_offset_eV": "The film's conduction edge less the substrate's.", "work_of_separation_J_per_m2": "The energy to part the interface into two relaxed slabs, with the film still strained.", "shortest_distance_across_A": "The shortest distance between an atom of the substrate and one of the film.", "interface_dipole_eV": "How far joining raises the film's levels against the substrate's, from where a common vacuum level puts them."}, "search": ["the learned potential PET-MAD, with D3's dispersion, relaxed 32 placings, and has a work of separation of 0.60 J/m² for this one", "ZrCoBi ends, before relaxing and in one cell of its face, in ZrCoBi, ZrCoBi at 2.2 Å", "B₂O₃ ends, before relaxing and in one cell of its face, in BO₂, O at 0.6 Å, B₂O₂ at 1.1 Å, B₂O at 1.4 Å", "B₂O₃ is chiral, and the search may have laid it in either hand"], "other_endings": [], "bonding": "shortest distance across 2.00 Å (O–Co, the film's atom first); contacts within 1.17 times their covalent radii and 0.7 Å of both atoms' shortest: O–Co 1.2 per nm² at 2.00 Å, B–Co 2.5 per nm² at 2.02–2.16 Å, O–Zr 3.7 per nm² at 2.06–2.41 Å, B–Zr 1.2 per nm² at 2.74 Å", "structure": {"cell_A": [[4.361, 0.0, 0.0], [0.0, 18.502, 0.0], [0.0, 0.0, 53.76]], "symbols": "Zr Co Bi Zr Co Bi Zr Co Bi Zr Co Bi Zr Co Bi Zr Co Bi Zr Co Bi Zr Co Bi Zr Co Bi Zr Co Bi Zr Co Bi Zr Co Bi Zr Co Bi Zr Co Bi Zr Co Bi Zr Co Bi Zr Co Bi Zr Co Bi Zr Co Bi Zr Co Bi Zr Co Bi Zr Co Bi Zr Co Bi Zr Co Bi Zr Co Bi Zr Co Bi Zr Co Bi Zr Co Bi Zr Co Bi Zr Co Bi Zr Co Bi Zr Co Bi Zr Co Bi O B O O B O B O B O B O O B O O B O O B O B O B O B O O B O O B O O B O B O B O B O O B O O B O O B O B O B O B O O B O O B O O B O B O B O B O O B O O B O O B O B O B O B O O B O O B O O B O B O B O B O O B O O B O O B O B O B O B O O B O O B O O B O B O B O B O O B O O B O O B O B O B O B O O B O", "substrate_atoms": 99, "positions_from_the_learned_potential_A": [[4.36, 18.47, 7.27], [2.18, 4.61, 7.33], [4.36, 3.04, 6.89], [2.18, 3.11, 9.22], [4.36, 1.5, 9.27], [2.18, 6.2, 9.37], [0.0, 18.49, 11.5], [2.18, 4.62, 11.5], [4.36, 3.07, 11.45], [2.18, 3.08, 13.65], [0.0, 1.54, 13.65], [2.18, 0.0, 13.65], [0.0, 6.17, 15.83], [2.18, 4.63, 15.83], [0.0, 3.08, 15.83], [2.18, 3.08, 18.01], [0.0, 1.54, 18.01], [2.18, 0.0, 18.01], [0.0, 0.0, 20.19], [2.18, 4.63, 20.19], [0.0, 3.08, 20.19], [2.18, 3.08, 22.37], [0.0, 1.54, 22.37], [2.18, 0.0, 22.37], [0.01, 18.48, 24.5], [2.21, 4.64, 24.52], [0.03, 3.1, 24.49], [2.24, 3.09, 26.62], [0.02, 1.53, 26.6], [2.2, 0.05, 26.65], [0.0, 0.03, 28.95], [2.27, 4.56, 28.83], [0.11, 3.05, 28.73], [4.36, 6.14, 7.27], [2.18, 10.78, 7.33], [4.36, 9.21, 6.89], [2.18, 9.27, 9.22], [4.36, 7.67, 9.27], [2.18, 12.37, 9.37], [0.0, 6.15, 11.5], [2.18, 10.79, 11.5], [4.36, 9.24, 11.45], [2.18, 9.25, 13.65], [0.0, 7.71, 13.65], [2.18, 6.17, 13.65], [0.0, 12.33, 15.83], [2.18, 10.79, 15.83], [0.0, 9.25, 15.83], [2.18, 9.25, 18.01], [0.0, 7.71, 18.01], [2.18, 6.17, 18.01], [0.0, 6.17, 20.19], [2.18, 10.79, 20.19], [0.0, 9.25, 20.19], [2.18, 9.25, 22.37], [0.0, 7.71, 22.37], [2.18, 6.17, 22.37], [0.03, 6.18, 24.55], [2.15, 10.79, 24.58], [4.34, 9.25, 24.57], [2.14, 9.25, 26.8], [0.04, 7.71, 26.74], [2.24, 6.17, 26.74], [0.14, 6.03, 29.02], [1.98, 11.05, 29.15], [4.28, 9.26, 28.96], [4.36, 12.3, 7.27], [2.18, 16.94, 7.33], [4.36, 15.38, 6.89], [2.18, 15.44, 9.22], [4.36, 13.84, 9.27], [2.18, 0.03, 9.37], [0.0, 12.32, 11.5], [2.18, 16.96, 11.5], [4.36, 15.41, 11.45], [2.18, 15.42, 13.65], [0.0, 13.88, 13.65], [2.18, 12.33, 13.65], [0.0, 18.5, 15.83], [2.18, 16.96, 15.83], [0.0, 15.42, 15.83], [2.18, 15.42, 18.01], [0.0, 13.88, 18.01], [2.18, 12.33, 18.01], [0.0, 12.33, 20.19], [2.18, 16.96, 20.19], [0.0, 15.42, 20.19], [2.18, 15.42, 22.37], [0.0, 13.88, 22.37], [2.18, 12.33, 22.37], [4.32, 12.31, 24.57], [2.19, 16.95, 24.51], [0.0, 15.39, 24.54], [2.19, 15.43, 26.7], [4.27, 13.82, 26.74], [2.06, 12.33, 26.81], [4.07, 12.54, 29.12], [2.21, 16.97, 28.64], [0.05, 15.51, 28.83], [0.15, 8.59, 46.87], [3.95, 9.74, 46.42], [2.42, 1.7, 46.57], [1.52, 6.78, 46.35], [0.68, 7.75, 45.92], [3.35, 5.41, 46.03], [1.99, 5.58, 45.97], [2.84, 9.69, 45.59], [4.16, 4.38, 45.64], [1.17, 4.51, 45.68], [2.62, 2.36, 45.39], [3.68, 3.19, 45.2], [0.39, 8.0, 44.59], [0.92, 1.02, 44.38], [1.92, 1.96, 44.27], [2.01, 6.75, 43.44], [0.98, 7.64, 43.41], [2.38, 9.87, 43.3], [3.69, 5.26, 42.85], [2.68, 6.09, 42.45], [1.17, 3.92, 42.41], [4.17, 4.08, 42.37], [0.41, 8.1, 42.24], [1.99, 2.88, 42.06], [3.35, 3.05, 42.0], [0.49, 0.85, 41.99], [1.51, 1.68, 41.59], [2.4, 6.35, 41.13], [0.9, 8.58, 41.05], [1.98, 9.44, 41.01], [4.15, 5.16, 40.04], [3.08, 6.02, 39.99], [0.23, 8.24, 39.91], [1.51, 3.68, 39.45], [0.49, 4.5, 39.05], [3.35, 2.31, 39.05], [1.99, 2.48, 38.99], [2.56, 6.5, 38.82], [4.17, 1.28, 38.66], [1.17, 1.45, 38.6], [0.49, 8.5, 38.59], [1.51, 9.33, 38.19], [0.22, 4.75, 37.73], [3.08, 6.98, 37.65], [4.16, 7.84, 37.61], [1.97, 3.56, 36.64], [0.9, 4.42, 36.59], [2.41, 6.64, 36.51], [3.69, 2.08, 36.05], [2.68, 2.91, 35.62], [3.37, 9.96, 35.72], [4.15, 0.86, 35.64], [0.4, 4.94, 35.44], [4.19, 8.93, 35.36], [1.19, 9.08, 35.29], [2.69, 6.94, 35.22], [3.71, 7.76, 34.82], [2.45, 3.19, 34.26], [0.94, 5.44, 34.32], [2.0, 6.3, 34.21], [4.01, 1.97, 32.91], [3.0, 2.89, 33.02], [0.24, 5.14, 33.19], [3.77, 9.84, 32.74], [0.27, 1.06, 32.08], [1.23, 8.52, 32.39], [4.22, 8.64, 32.33], [2.48, 3.51, 31.87], [2.02, 7.49, 32.01], [3.38, 7.61, 31.96], [0.42, 5.58, 31.95], [1.43, 6.38, 31.45], [4.28, 0.74, 30.81], [2.82, 4.26, 30.77], [3.93, 5.18, 30.96], [2.33, 17.84, 46.87], [1.77, 0.49, 46.42], [0.24, 10.95, 46.57], [3.7, 16.04, 46.35], [2.86, 17.0, 45.92], [1.17, 14.66, 46.03], [4.17, 14.83, 45.97], [0.66, 0.44, 45.59], [1.98, 13.64, 45.64], [3.35, 13.76, 45.68], [0.44, 11.61, 45.39], [1.5, 12.44, 45.2], [2.57, 17.25, 44.59], [3.1, 10.27, 44.38], [4.1, 11.21, 44.27], [4.19, 16.0, 43.44], [3.16, 16.89, 43.41], [0.2, 0.62, 43.3], [1.51, 14.51, 42.85], [0.5, 15.34, 42.45], [3.35, 13.17, 42.41], [1.99, 13.33, 42.37], [2.59, 17.35, 42.24], [4.17, 12.13, 42.06], [1.17, 12.3, 42.0], [2.67, 10.1, 41.99], [3.69, 10.93, 41.59], [0.22, 15.6, 41.13], [3.08, 17.83, 41.05], [4.16, 0.19, 41.01], [1.97, 14.42, 40.04], [0.9, 15.27, 39.99], [2.41, 17.49, 39.91], [3.69, 12.93, 39.45], [2.67, 13.75, 39.05], [1.17, 11.56, 39.05], [4.17, 11.73, 38.99], [0.38, 15.76, 38.82], [1.99, 10.53, 38.66], [3.35, 10.7, 38.6], [2.67, 17.76, 38.59], [3.69, 0.08, 38.19], [2.4, 14.0, 37.73], [0.9, 16.23, 37.65], [1.98, 17.09, 37.61], [4.15, 12.82, 36.64], [3.08, 13.67, 36.59], [0.23, 15.9, 36.51], [1.51, 11.33, 36.05], [0.5, 12.17, 35.65], [1.15, 0.7, 35.67], [2.0, 10.12, 35.66], [2.55, 14.15, 35.43], [1.97, 18.17, 35.32], [3.33, 18.33, 35.26], [0.49, 16.15, 35.21], [1.48, 16.99, 34.8], [0.26, 12.47, 34.31], [3.15, 14.54, 34.27], [4.17, 15.46, 34.21], [2.03, 11.2, 33.44], [1.0, 12.09, 33.23], [2.57, 14.05, 33.13], [1.43, 0.51, 32.61], [2.71, 10.62, 32.43], [3.25, 17.53, 32.54], [1.9, 17.74, 32.39], [0.72, 12.47, 31.92], [4.09, 16.53, 32.14], [1.08, 16.72, 32.01], [2.95, 14.3, 31.85], [3.65, 15.39, 31.53], [2.48, 11.02, 31.13], [1.75, 12.26, 30.94], [2.67, 13.39, 30.82]], "relaxed_positions_A": [[4.36, 18.47, 7.27], [2.18, 4.61, 7.33], [4.36, 3.04, 6.89], [2.18, 3.11, 9.22], [4.36, 1.5, 9.27], [2.18, 6.2, 9.37], [0.0, 18.49, 11.5], [2.18, 4.62, 11.5], [4.36, 3.07, 11.45], [2.18, 3.08, 13.65], [0.0, 1.54, 13.65], [2.18, 0.0, 13.65], [0.0, 6.17, 15.83], [2.18, 4.63, 15.83], [0.0, 3.08, 15.83], [2.18, 3.08, 18.01], [0.0, 1.54, 18.01], [2.18, 0.0, 18.01], [0.0, 0.0, 20.19], [2.18, 4.63, 20.19], [0.0, 3.08, 20.19], [2.18, 3.08, 22.37], [0.0, 1.54, 22.37], [2.18, 0.0, 22.37], [0.01, 18.47, 24.52], [2.2, 4.62, 24.53], [0.02, 3.08, 24.5], [2.23, 3.02, 26.6], [0.03, 1.52, 26.69], [2.2, 0.0, 26.67], [0.02, -0.06, 28.92], [2.24, 4.5, 28.85], [0.08, 3.13, 28.69], [4.36, 6.14, 7.27], [2.18, 10.78, 7.33], [4.36, 9.21, 6.89], [2.18, 9.27, 9.22], [4.36, 7.67, 9.27], [2.18, 12.37, 9.37], [0.0, 6.15, 11.5], [2.18, 10.79, 11.5], [4.36, 9.24, 11.45], [2.18, 9.25, 13.65], [0.0, 7.71, 13.65], [2.18, 6.17, 13.65], [0.0, 12.33, 15.83], [2.18, 10.79, 15.83], [0.0, 9.25, 15.83], [2.18, 9.25, 18.01], [0.0, 7.71, 18.01], [2.18, 6.17, 18.01], [0.0, 6.17, 20.19], [2.18, 10.79, 20.19], [0.0, 9.25, 20.19], [2.18, 9.25, 22.37], [0.0, 7.71, 22.37], [2.18, 6.17, 22.37], [0.01, 6.17, 24.56], [2.15, 10.78, 24.6], [4.34, 9.23, 24.59], [2.14, 9.24, 26.81], [-0.0, 7.7, 26.77], [2.19, 6.15, 26.76], [0.02, 6.09, 28.95], [2.04, 11.02, 29.19], [4.28, 9.23, 29.03], [4.36, 12.3, 7.27], [2.18, 16.94, 7.33], [4.36, 15.38, 6.89], [2.18, 15.44, 9.22], [4.36, 13.84, 9.27], [2.18, 0.03, 9.37], [0.0, 12.32, 11.5], [2.18, 16.96, 11.5], [4.36, 15.41, 11.45], [2.18, 15.42, 13.65], [0.0, 13.88, 13.65], [2.18, 12.33, 13.65], [0.0, 18.5, 15.83], [2.18, 16.96, 15.83], [0.0, 15.42, 15.83], [2.18, 15.42, 18.01], [0.0, 13.88, 18.01], [2.18, 12.33, 18.01], [0.0, 12.33, 20.19], [2.18, 16.96, 20.19], [0.0, 15.42, 20.19], [2.18, 15.42, 22.37], [0.0, 13.88, 22.37], [2.18, 12.33, 22.37], [4.32, 12.3, 24.59], [2.19, 16.95, 24.51], [0.01, 15.38, 24.55], [2.2, 15.4, 26.71], [4.28, 13.79, 26.75], [2.07, 12.3, 26.82], [4.1, 12.51, 29.1], [2.23, 16.98, 28.68], [0.08, 15.45, 28.85], [0.2, 8.67, 46.88], [4.0, 9.82, 46.44], [2.47, 1.78, 46.59], [1.57, 6.86, 46.37], [0.73, 7.83, 45.94], [3.4, 5.49, 46.05], [2.04, 5.66, 45.99], [2.89, 9.77, 45.61], [4.21, 4.46, 45.66], [1.22, 4.59, 45.7], [2.67, 2.44, 45.41], [3.73, 3.27, 45.22], [0.44, 8.08, 44.61], [0.96, 1.1, 44.4], [1.96, 2.04, 44.29], [2.06, 6.83, 43.46], [1.02, 7.71, 43.43], [2.42, 9.95, 43.32], [3.74, 5.34, 42.87], [2.73, 6.16, 42.47], [1.22, 4.0, 42.43], [4.22, 4.16, 42.39], [0.46, 8.18, 42.26], [2.03, 2.96, 42.08], [3.39, 3.13, 42.02], [0.54, 0.93, 42.01], [1.56, 1.75, 41.61], [2.45, 6.43, 41.15], [0.95, 8.66, 41.07], [2.02, 9.52, 41.03], [4.2, 5.24, 40.06], [3.13, 6.1, 40.01], [0.27, 8.32, 39.93], [1.56, 3.76, 39.47], [0.53, 4.58, 39.07], [3.4, 2.39, 39.07], [2.03, 2.55, 39.01], [2.6, 6.58, 38.84], [4.21, 1.36, 38.68], [1.21, 1.53, 38.62], [0.54, 8.58, 38.61], [1.56, 9.41, 38.21], [0.27, 4.83, 37.75], [3.13, 7.06, 37.67], [4.2, 7.92, 37.63], [2.02, 3.64, 36.66], [0.95, 4.5, 36.61], [2.45, 6.72, 36.53], [3.74, 2.16, 36.07], [2.72, 3.0, 35.62], [3.42, 10.06, 35.7], [4.19, 0.95, 35.61], [0.44, 5.02, 35.47], [4.24, 9.02, 35.36], [1.25, 9.16, 35.3], [2.74, 7.02, 35.24], [3.76, 7.83, 34.86], [2.49, 3.3, 34.29], [0.97, 5.52, 34.34], [2.04, 6.38, 34.25], [4.0, 2.1, 32.87], [3.02, 3.04, 33.0], [0.26, 5.21, 33.23], [3.84, 9.93, 32.75], [0.27, 1.24, 31.98], [1.32, 8.63, 32.43], [4.31, 8.73, 32.38], [2.5, 3.72, 31.92], [2.12, 7.56, 32.1], [3.49, 7.68, 32.08], [0.47, 5.68, 31.99], [1.54, 6.44, 31.59], [4.32, 1.01, 30.68], [2.84, 4.47, 30.78], [4.0, 5.3, 30.99], [2.38, 17.92, 46.88], [1.82, 0.57, 46.44], [0.28, 11.03, 46.59], [3.75, 16.11, 46.37], [2.91, 17.08, 45.94], [1.22, 14.74, 46.05], [4.22, 14.91, 45.99], [0.7, 0.52, 45.61], [2.03, 13.71, 45.66], [3.4, 13.84, 45.7], [0.49, 11.69, 45.41], [1.55, 12.52, 45.22], [2.62, 17.33, 44.61], [3.14, 10.35, 44.4], [4.14, 11.29, 44.29], [4.24, 16.08, 43.46], [3.2, 16.96, 43.43], [0.24, 0.69, 43.32], [1.56, 14.59, 42.87], [0.55, 15.41, 42.47], [3.4, 13.25, 42.43], [2.04, 13.41, 42.39], [2.64, 17.43, 42.26], [4.21, 12.21, 42.08], [1.21, 12.38, 42.02], [2.72, 10.18, 42.01], [3.74, 11.01, 41.61], [0.27, 15.68, 41.15], [3.13, 17.91, 41.07], [4.2, 0.27, 41.03], [2.02, 14.49, 40.06], [0.95, 15.35, 40.01], [2.45, 17.57, 39.93], [3.74, 13.01, 39.47], [2.71, 13.83, 39.07], [1.22, 11.64, 39.07], [4.21, 11.8, 39.01], [0.42, 15.83, 38.84], [2.03, 10.61, 38.68], [3.39, 10.78, 38.62], [2.72, 17.83, 38.61], [3.74, 0.16, 38.21], [2.45, 14.08, 37.75], [0.95, 16.31, 37.67], [2.02, 17.17, 37.63], [4.2, 12.89, 36.66], [3.13, 13.75, 36.61], [0.27, 15.97, 36.53], [1.56, 11.41, 36.07], [0.55, 12.25, 35.66], [1.19, 0.79, 35.64], [2.06, 10.22, 35.63], [2.6, 14.24, 35.46], [2.01, 18.26, 35.28], [3.37, 18.42, 35.23], [0.53, 16.22, 35.21], [1.52, 17.07, 34.8], [0.31, 12.55, 34.33], [3.19, 14.6, 34.29], [4.21, 15.52, 34.24], [2.07, 11.26, 33.46], [1.04, 12.15, 33.23], [2.62, 14.08, 33.16], [1.4, 0.62, 32.53], [2.74, 10.66, 32.43], [3.22, 17.67, 32.41], [1.86, 17.87, 32.29], [0.75, 12.53, 31.94], [4.05, 16.64, 32.06], [1.05, 16.83, 31.95], [2.98, 14.32, 31.86], [3.6, 15.46, 31.56], [2.47, 11.02, 31.15], [1.77, 12.29, 30.92], [2.73, 13.4, 30.86]], "largest_force_eV_per_A": 0.135}, "notes_on_the_results": {"warnings": ["Alone, the slab of ZrCoBi has states deep in its gap, as a face that isn't fully reconstructed does. Its bare levels, the dipole and the work may therefore be far from a real surface's, and so may the line-up where the crystals hardly bond."]}, "run_times": ["structure search with the learned potential PET-MAD and D3 (249 atoms): 1,047 s on 16 vCPUs (AMD EPYC).", "r²SCAN+rVV10 potentials and edges of a bulk crystal in our DFT code, 2 runs (3 to 15 atoms): 5 to 6 s each on 16 vCPUs (AMD EPYC).", "HSE06 band edges of a bulk crystal in our DFT code, 2 runs (3 to 15 atoms): 12 to 14 s each on 16 vCPUs (AMD EPYC, Intel Xeon).", "r²SCAN+rVV10 relaxation of a slab in our DFT code, 3 runs (99 to 249 atoms): 279 to 3,640 s each on 16 vCPUs (AMD EPYC, Intel Xeon).", "r²SCAN+rVV10 single point of a slab in our DFT code (249 atoms): 372 s on 60 vCPUs (Intel Xeon).", "r²SCAN+rVV10 single point of a slab in our DFT code, 2 runs (99 to 150 atoms): 81 to 155 s each on 16 vCPUs (AMD EPYC)."]}